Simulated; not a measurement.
{"material": "P4₂/mnm SnO₂(100) on P-3m1 La₂O₂S(01-11)", "family": "junctions of semiconductors and insulators", "design": {"substrate": "La2O2S", "film": "SnO2", "fit": 1}, "method": "One abrupt interface between two stoichiometric slabs in vacuum, at 0 K, with the film strained to the substrate. Indices are on the axes of each space group's standard setting. Each crystal was relaxed beforehand in r²SCAN+rVV10 in VASP. The learned potential PET-MAD ranked its faces and endings, and with D3 chose the arrangement, and but for magnetic metals and some other magnets set the film's thinning and inner displacements and each slab's far face, which DFT holds as they are. r²SCAN+rVV10 in our DFT code (PAW, 480 eV, dipole correction) relaxed up to 6 Å on each side of the interface, and the same atoms of each slab alone, for up to three pairs of endings. The values are those of the pair with the highest work of separation less the cost of its two cuts, which is the potential's less what the bare slabs gain in DFT. Band edges are those of the unstrained bulk crystals in HSE06, plus any spin–orbit shift from r²SCAN in VASP, lined up by the atoms' potentials in each slab's middle, and followed to the interface along any field there.", "check_against_measurements": {"summary": "The valence offsets were compared with published measurements on 103 pairs, whatever face was measured, and the conduction offsets on 40, many of them derived from measured gaps. They were 0.91 and 0.93 eV off (root mean square). Half of the valence offsets were within 0.38 eV, but 19 missed by over 1 eV, and the worst by 3.9 eV. Sorted afterwards, those with a face that is said to be made neutral by a partly filled plane, or with a warning of a field, did no better than predicting no change, and those with a gap of over 6 eV were about 1.2 eV off. The work and the dipole are unchecked. About a fifth of the library was added after this comparison: most of its magnets, ordered alloys and semimetals, every crystal of over 24 atoms, and those with Pr, Nd or a noble gas.", "properties": {"valence offset": {"bar": "missed, with a mean error in a change of 0.92 eV, against a bar of 0.35 and 1.76 for predicting no change", "least_change_taken_as_resolved": "0.95 eV"}, "conduction offset": {"bar": "missed, with a mean error in a change of 0.70 eV, against a bar of 0.35 and 1.42 for predicting no change", "least_change_taken_as_resolved": "0.95 eV"}}}, "warnings": ["Nothing tests how far the two crystals would react in time, or whether this interface could be grown. Other faces, endings or oxygen contents can give very different values."], "substrate": {"formula": "La2O2S", "space_group": "P-3m1", "lattice_lengths_A": [4.042, 4.042, 6.931], "face": "(01-11)", "cells_in_the_ending": 1, "outer_planes_before_relaxing": "O, LaS at 0.8 Å, La at 1.1 Å, O at 1.8 Å", "on_the_relaxed_bare_face": "each element's outermost atom lies at a depth of 0.0 Å for O, 0.5 Å for La and 0.6 Å for S", "hse06_gap_eV": 4.08, "r2scan_rvv10_gap_without_spin_orbit_coupling_eV": 3.34, "spin_orbit_coupling_included": true, "bare_ionisation_energy_eV": 5.67, "bare_electron_affinity_eV": 1.58}, "film": {"formula": "SnO2", "space_group": "P4_2/mnm", "lattice_lengths_A": [4.752, 4.752, 3.205], "face": "(100)", "cells_in_the_ending": 1, "outer_planes_before_relaxing": "O, Sn at 0.9 Å, O at 1.8 Å, O at 2.4 Å", "on_the_relaxed_bare_face": "each element's outermost atom lies at a depth of 0.0 Å for O and 1.0 Å for Sn", "note": "The lattice lengths are the unstrained crystal's, and the bare levels the strained film's.", "hse06_gap_eV": 2.85, "r2scan_rvv10_gap_without_spin_orbit_coupling_eV": 1.75, "spin_orbit_coupling_included": true, "bare_ionisation_energy_eV": 9.4, "bare_electron_affinity_eV": 6.55}, "fit": "4 cells of SnO₂(100) on 2 of La₂O₂S(01-11), with [012] along [1-213], in 62.8 Å² and 156 atoms; the film is strained by +3.7% and −0.6% in the plane and −2.0% along its normal", "values": {"valence_offset_eV": -2.3, "conduction_offset_eV": -3.53, "work_of_separation_J_per_m2": 0.88, "shortest_distance_across_A": 2.02, "interface_dipole_eV": 1.43, "alignment": "staggered (type II), with the lower conduction edge in SnO₂ and the higher valence edge in La₂O₂S"}, "standard_errors": {}, "definitions": {"valence_offset_eV": "The film's valence edge less the substrate's.", "conduction_offset_eV": "The film's conduction edge less the substrate's.", "work_of_separation_J_per_m2": "The energy to part the interface into two relaxed slabs, with the film still strained.", "shortest_distance_across_A": "The shortest distance between an atom of the substrate and one of the film.", "interface_dipole_eV": "How far joining raises the film's levels against the substrate's, from where a common vacuum level puts them."}, "search": ["the learned potential PET-MAD, with D3's dispersion, relaxed 32 placings, and has a work of separation of 1.03 J/m² for this one", "La₂O₂S ends, before relaxing and in one cell of its face, in O, LaS at 0.8 Å, La at 1.1 Å, O at 1.8 Å", "SnO₂ ends, before relaxing and in one cell of its face, in O, Sn at 0.9 Å, O at 1.8 Å, O at 2.4 Å"], "other_endings": [], "bonding": "shortest distance across 2.02 Å (Sn–O, the film's atom first); contacts within 1.17 times their covalent radii and 0.7 Å of both atoms' shortest: Sn–O 1.6 per nm² at 2.02 Å, O–La 6.4 per nm² at 2.56–2.73 Å", "structure": {"cell_A": [[-2.021, 7.765, 0.0], [-8.085, 0.0, 0.0], [0.0, 0.0, 50.4]], "symbols": "O La S La O O La S La O O La S La O O La S La O O La S La O O La S La O O La S La O O La S La O O La S La O O La S La O O La S La O O La S La O O Sn O O Sn O O Sn O O Sn O O Sn O O Sn O O Sn O O Sn O O Sn O O Sn O O Sn O O Sn O O Sn O O Sn O O Sn O O Sn O O Sn O O Sn O O Sn O O Sn O O Sn O O Sn O O Sn O O Sn O O Sn O O Sn O O Sn O O Sn O O Sn O O Sn O O Sn O O Sn O", "substrate_atoms": 60, "positions_from_the_learned_potential_A": [[-8.09, 3.5, 6.68], [-2.03, 2.42, 7.22], [-8.09, 0.06, 7.27], [-8.09, 5.59, 7.63], [-2.02, 4.56, 8.38], [-2.02, 1.91, 9.56], [-8.09, 0.81, 10.29], [-8.09, 6.31, 10.49], [-2.02, 4.05, 10.68], [-8.08, 2.96, 11.39], [-8.08, 0.32, 12.67], [-8.08, 6.99, 13.43], [-2.02, 4.73, 13.6], [-8.08, 2.48, 13.76], [-2.02, 1.38, 14.52], [-8.08, 6.51, 15.8], [-2.02, 5.42, 16.56], [-8.08, 3.16, 16.72], [-2.02, 0.9, 16.89], [-2.02, 7.57, 17.64], [-2.01, 4.95, 18.87], [-8.11, 3.88, 19.73], [-2.02, 1.59, 19.79], [-2.02, 7.11, 20.0], [-8.08, 6.03, 20.75], [-8.26, 3.4, 22.05], [-1.97, 2.26, 22.91], [-4.0, 0.16, 22.88], [-8.02, 5.66, 23.21], [-1.91, 4.74, 24.23], [-4.05, 3.5, 6.68], [-6.07, 2.42, 7.22], [-4.04, 0.06, 7.27], [-4.04, 5.59, 7.63], [-6.06, 4.56, 8.38], [-6.07, 1.91, 9.56], [-4.05, 0.81, 10.29], [-4.04, 6.31, 10.49], [-6.06, 4.05, 10.68], [-4.04, 2.96, 11.39], [-4.04, 0.32, 12.67], [-4.04, 6.99, 13.43], [-6.06, 4.73, 13.6], [-4.04, 2.48, 13.76], [-6.06, 1.38, 14.52], [-4.04, 6.51, 15.8], [-6.06, 5.42, 16.56], [-4.04, 3.16, 16.72], [-6.06, 0.9, 16.89], [-6.06, 7.57, 17.64], [-6.08, 4.95, 18.88], [-4.02, 3.85, 19.68], [-6.06, 1.64, 19.85], [-6.06, 7.1, 20.02], [-4.05, 5.99, 20.66], [-3.82, 3.41, 22.03], [-6.09, 2.32, 22.76], [-0.07, 0.03, 22.77], [-4.03, 5.54, 23.05], [-6.09, 4.52, 23.15], [-9.44, 5.58, 43.72], [-7.83, 5.07, 42.67], [-8.41, 6.91, 41.79], [-8.72, 3.93, 41.23], [-2.49, 4.15, 40.32], [-6.85, 6.32, 39.39], [-1.54, 5.36, 38.93], [-7.79, 5.11, 38.0], [-8.49, 6.82, 37.06], [-8.74, 3.91, 36.6], [-2.49, 4.14, 35.67], [-6.85, 6.32, 34.74], [-1.54, 5.35, 34.27], [-7.79, 5.11, 33.34], [-8.49, 6.82, 32.41], [-8.74, 3.91, 31.95], [-2.49, 4.14, 31.01], [-6.85, 6.34, 30.04], [-1.57, 5.32, 29.56], [-7.82, 5.1, 28.7], [-8.52, 6.83, 27.73], [-8.65, 4.02, 27.1], [-2.47, 4.14, 26.11], [-6.85, 6.4, 25.48], [-6.92, 3.64, 43.72], [-5.3, 3.13, 42.67], [-5.89, 4.97, 41.79], [-6.2, 1.99, 41.23], [-8.05, 2.21, 40.32], [-4.32, 4.38, 39.39], [-7.1, 3.42, 38.93], [-5.27, 3.17, 38.0], [-5.96, 4.88, 37.06], [-6.22, 1.97, 36.6], [-8.05, 2.2, 35.67], [-4.32, 4.38, 34.74], [-7.1, 3.41, 34.27], [-5.27, 3.17, 33.34], [-5.96, 4.88, 32.41], [-6.22, 1.97, 31.95], [-8.05, 2.2, 31.01], [-4.29, 4.41, 30.06], [-7.11, 3.41, 29.61], [-5.23, 3.17, 28.75], [-5.98, 4.85, 27.83], [-6.19, 1.96, 27.43], [-8.01, 2.19, 26.43], [-4.36, 4.56, 25.34], [-4.39, 1.7, 43.72], [-2.77, 1.19, 42.67], [-3.36, 3.03, 41.79], [-3.67, 0.05, 41.23], [-5.52, 0.26, 40.32], [-1.8, 2.44, 39.39], [-4.57, 1.47, 38.93], [-2.74, 1.23, 38.0], [-3.44, 2.94, 37.06], [-3.69, 0.03, 36.6], [-5.52, 0.26, 35.67], [-1.79, 2.44, 34.74], [-4.57, 1.47, 34.27], [-2.74, 1.23, 33.34], [-3.44, 2.94, 32.41], [-3.69, 0.03, 31.95], [-5.52, 0.26, 31.01], [-1.77, 2.47, 30.03], [-4.52, 1.46, 29.6], [-2.7, 1.3, 28.65], [-3.41, 2.99, 27.66], [-3.58, 0.15, 27.15], [-5.51, 0.27, 26.43], [-1.62, 2.35, 25.36], [-3.88, 7.53, 43.72], [-2.27, 7.01, 42.67], [-0.83, 1.09, 41.79], [-3.17, 5.87, 41.23], [-5.01, 6.09, 40.32], [-7.35, 0.5, 39.39], [-4.06, 7.3, 38.93], [-2.24, 7.06, 38.0], [-0.91, 1.0, 37.06], [-3.18, 5.85, 36.6], [-5.01, 6.09, 35.67], [-7.35, 0.5, 34.74], [-4.07, 7.29, 34.27], [-2.24, 7.06, 33.34], [-0.91, 1.0, 32.41], [-3.18, 5.85, 31.95], [-5.01, 6.09, 31.01], [-7.35, 0.5, 30.06], [-4.11, 7.29, 29.54], [-2.26, 7.04, 28.69], [-0.86, 0.98, 27.74], [-3.11, 5.95, 27.12], [-5.1, 6.01, 26.49], [-6.75, 1.22, 25.12]], "relaxed_positions_A": [[-8.09, 3.5, 6.68], [-2.03, 2.42, 7.22], [-8.09, 0.06, 7.27], [-8.09, 5.59, 7.63], [-2.02, 4.56, 8.38], [-2.02, 1.91, 9.56], [-8.09, 0.81, 10.29], [-8.09, 6.31, 10.49], [-2.02, 4.05, 10.68], [-8.08, 2.96, 11.39], [-8.08, 0.32, 12.67], [-8.08, 6.99, 13.43], [-2.02, 4.73, 13.6], [-8.08, 2.48, 13.76], [-2.02, 1.38, 14.52], [-8.08, 6.51, 15.8], [-2.02, 5.42, 16.56], [-8.08, 3.16, 16.72], [-2.02, 0.9, 16.89], [-2.02, 7.57, 17.64], [-2.01, 4.93, 18.92], [-8.1, 3.86, 19.71], [-2.03, 1.57, 19.86], [-2.03, 7.1, 20.01], [-8.08, 6.02, 20.78], [-8.25, 3.37, 22.08], [-1.98, 2.22, 22.87], [-4.02, 0.12, 23.08], [-8.04, 5.6, 23.18], [-1.94, 4.71, 24.25], [-4.05, 3.5, 6.68], [-6.07, 2.42, 7.22], [-4.04, 0.06, 7.27], [-4.04, 5.59, 7.63], [-6.06, 4.56, 8.38], [-6.07, 1.91, 9.56], [-4.05, 0.81, 10.29], [-4.04, 6.31, 10.49], [-6.06, 4.05, 10.68], [-4.04, 2.96, 11.39], [-4.04, 0.32, 12.67], [-4.04, 6.99, 13.43], [-6.06, 4.73, 13.6], [-4.04, 2.48, 13.76], [-6.06, 1.38, 14.52], [-4.04, 6.51, 15.8], [-6.06, 5.42, 16.56], [-4.04, 3.16, 16.72], [-6.06, 0.9, 16.89], [-6.06, 7.57, 17.64], [-6.08, 4.93, 18.92], [-4.02, 3.83, 19.67], [-6.06, 1.61, 19.89], [-6.06, 7.08, 20.02], [-4.06, 5.98, 20.72], [-3.88, 3.35, 22.06], [-6.09, 2.31, 22.75], [-0.08, -0.0, 22.84], [-4.04, 5.49, 23.05], [-6.1, 4.48, 23.3], [-9.43, 5.56, 43.69], [-7.81, 5.05, 42.64], [-8.4, 6.89, 41.77], [-8.71, 3.91, 41.21], [-2.47, 4.12, 40.29], [-6.83, 6.3, 39.37], [-1.52, 5.33, 38.91], [-7.78, 5.09, 37.97], [-8.47, 6.8, 37.04], [-8.73, 3.88, 36.58], [-2.47, 4.12, 35.64], [-6.83, 6.3, 34.71], [-1.52, 5.32, 34.25], [-7.78, 5.09, 33.32], [-8.47, 6.8, 32.38], [-8.73, 3.88, 31.92], [-2.47, 4.12, 30.99], [-6.84, 6.3, 30.06], [-1.55, 5.3, 29.57], [-7.8, 5.08, 28.67], [-8.49, 6.83, 27.75], [-8.63, 3.98, 27.12], [-2.46, 4.1, 26.1], [-6.89, 6.28, 25.55], [-6.9, 3.62, 43.69], [-5.28, 3.1, 42.64], [-5.87, 4.95, 41.77], [-6.18, 1.97, 41.21], [-8.03, 2.18, 40.29], [-4.31, 4.36, 39.37], [-7.08, 3.39, 38.91], [-5.25, 3.15, 37.97], [-5.95, 4.86, 37.04], [-6.2, 1.94, 36.58], [-8.03, 2.18, 35.64], [-4.3, 4.36, 34.71], [-7.08, 3.38, 34.25], [-5.25, 3.15, 33.32], [-5.95, 4.86, 32.38], [-6.2, 1.94, 31.92], [-8.03, 2.18, 30.99], [-4.29, 4.36, 30.08], [-7.1, 3.39, 29.61], [-5.21, 3.14, 28.72], [-5.93, 4.86, 27.88], [-6.16, 1.94, 27.4], [-8.01, 2.15, 26.41], [-4.38, 4.44, 25.41], [-4.37, 1.68, 43.69], [-2.76, 1.16, 42.64], [-3.34, 3.0, 41.77], [-3.66, 0.02, 41.21], [-5.5, 0.24, 40.29], [-1.78, 2.42, 39.37], [-4.55, 1.45, 38.91], [-2.72, 1.21, 37.97], [-3.42, 2.91, 37.04], [-3.67, 0.0, 36.58], [-5.5, 0.24, 35.64], [-1.78, 2.41, 34.71], [-4.56, 1.44, 34.25], [-2.72, 1.21, 33.32], [-3.42, 2.91, 32.38], [-3.67, 0.0, 31.92], [-5.5, 0.24, 30.99], [-1.77, 2.43, 30.05], [-4.5, 1.44, 29.61], [-2.69, 1.26, 28.63], [-3.38, 2.96, 27.7], [-3.56, 0.11, 27.14], [-5.49, 0.23, 26.37], [-1.63, 2.3, 25.41], [-3.87, 7.5, 43.69], [-2.25, 6.99, 42.64], [-0.82, 1.06, 41.77], [-3.15, 5.85, 41.21], [-5.0, 6.06, 40.29], [-7.34, 0.48, 39.37], [-4.05, 7.27, 38.91], [-2.22, 7.03, 37.97], [-0.89, 0.97, 37.04], [-3.17, 5.83, 36.58], [-5.0, 6.06, 35.64], [-7.33, 0.47, 34.71], [-4.05, 7.27, 34.25], [-2.22, 7.03, 33.32], [-0.89, 0.97, 32.38], [-3.17, 5.83, 31.92], [-5.0, 6.06, 30.99], [-7.35, 0.46, 30.08], [-4.09, 7.26, 29.55], [-2.24, 7.0, 28.67], [-0.83, 0.98, 27.77], [-3.1, 5.93, 27.12], [-5.1, 5.96, 26.45], [-6.79, 1.15, 25.12]], "largest_force_eV_per_A": 0.023}, "run_times": ["structure search with the learned potential PET-MAD and D3 (156 atoms): 260 s on 16 vCPUs (Intel Xeon).", "r²SCAN+rVV10 potentials and edges of a bulk crystal in our DFT code, 2 runs (5 to 6 atoms): 5 to 6 s each on 16 vCPUs (AMD EPYC, Intel Xeon).", "HSE06 band edges of a bulk crystal in our DFT code, 2 runs (5 to 6 atoms): 5 to 8 s each on 16 vCPUs (AMD EPYC).", "r²SCAN+rVV10 relaxation of a slab in our DFT code, 3 runs (60 to 156 atoms): 57 to 571 s each on 16 vCPUs (Intel Xeon).", "r²SCAN+rVV10 single point of a slab in our DFT code, 3 runs (60 to 156 atoms): 68 to 319 s each on 16 vCPUs (Intel Xeon)."]}